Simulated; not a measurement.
{"formula": "CsCaZrF7", "space_group": "Cmcm", "property": "Bader charges", "method": {"name": "r²SCAN, with Bader's analysis of the density", "program": "our DFT code", "known_error": "In our tests on over 100 crystals, our DFT code's and VASP's mean charges of an element differed by 0.01 e in the median, and by about 0.3 e at most, in perchlorates, where our DFT code's match a calculation with all the electrons."}, "notes": ["A Bader charge is not an oxidation state: in a salt it's usually smaller, and in an alloy it also counts how the atoms share the space.", "Our own script averages the atoms' charges, and gives any maximum of the density on a bond between two like atoms of a non-metal or metalloid to those atoms.", "The remaining notes are on the crystal's structure and ground state.", "The gap of a halide in r²SCAN is typically 25 to 35% too narrow, by our tests."], "values": {"mean_charges_e": {"Cs": 0.94, "Ca": 1.71, "Zr": 2.89, "F": -0.79}, "mean_basin_volumes_Å3": {"Cs": 34.9, "Ca": 11.5, "Zr": 9.5, "F": 15.9}}, "structure": {"cell": {"a": 6.886, "b": 11.402, "c": 8.632}, "sites": [["Cs", "4a", 0, 0, 0], ["Ca", "4c", 0, 0.3099, 0.25], ["Zr", "4c", 0, 0.692, 0.25], ["F", "4c", 0, 0.5116, 0.25], ["F", "8f", 0, 0.301, 0.5146], ["F", "8g", 0.1758, 0.8435, 0.25], ["F", "8g", 0.2067, 0.1442, 0.25]], "relaxed_in": "r²SCAN", "starting_structure": "a guess, made by putting other elements into another crystal's structure, and relaxing or resizing it with learned potentials"}, "ground_state": {"method": "r²SCAN", "program": "our DFT code", "energy_above_hull_meV_per_atom": 0, "magnetic_order": "none"}, "run_times": {"this_property": ["Our DFT code, r²SCAN single point with Bader charges (20 atoms, 144 k-points): 19 s on 16 vCPUs (Intel Xeon)."]}}